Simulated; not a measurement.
{"formula": "TeS", "space_group": "P1", "property": "Seebeck coefficient against doping and temperature", "of": {"carriers": "electrons"}, "method": {"name": "Boltzmann equation at a constant relaxation time, on r²SCAN's bands with spin–orbit coupling and without rVV10", "program": "The DFT code and BoltzTraP2 26.3.1", "known_error": "In our tests on 18 doped crystals with gaps under 1 eV in r²SCAN, it missed 76 measured coefficients by 24 μV/K in the median, and nine in ten by under 100. Our checks add no k-points between the lines that a note describes, so a value can occasionally be off by several times what they show, above all where many bands cross near an edge, as in a supercell."}, "notes": ["Each mass is that of one parabolic band with as many electrons and the same conductivity or Seebeck coefficient. Those are of the electrons alone, and count the undoped crystal's own among them.", "The values without an axis are for grains of all orientations side by side. In so low a symmetry the axes are the conductivity's principal ones, which are found anew at each doping and temperature.", "While one sign of carrier conducts, the coefficient depends on how the relaxation time changes with energy, and not on its length. The second set of values has scattering in proportion to the density of states, which in doped crystals missed measurements by more, nearly always falling short, and sometimes had the wrong sign.", "Doping only moves the Fermi level in the static crystal's bands, which is crude at 10²¹ per cm³. Phonon drag and polarons are left out, and whether the crystal can be so doped or so heated isn't calculated.", "The remaining notes are on the crystal's structure and ground state.", "Without spin–orbit coupling, a narrow gap in r²SCAN+rVV10 of a compound of Sb, Te, Hg or Tl can be too wide as well as too narrow.", "With spin–orbit coupling a gap in r²SCAN+rVV10 is usually too narrow, so it needn't be nearer the real one than the gap without."], "caution": "Some of these results are doubtful; see the notes after them.", "values": {"net_doping_per_cm3": [1e+18, 1e+19, 1e+20, 1e+21], "seebeck_coefficient_microvolt_per_K": {"300 K": [-445, -252, -95, -49], "600 K": [-552, -356, -181, -96], "900 K": [-336, -436, -258, -136]}, "seebeck_coefficient_with_scattering_by_density_of_states_microvolt_per_K": {"300 K": [-391, -200, -46, 8], "600 K": [-478, -282, -102, -4], "900 K": [-399, -338, -153, -24]}, "seebeck_coefficient_by_axis_microvolt_per_K": {"best conducting": {"300 K": [-446, -253, -95, -36], "600 K": [-547, -351, -172, -76], "900 K": [-402, -421, -238, -115]}, "second": {"300 K": [-442, -250, -95, -44], "600 K": [-548, -352, -175, -90], "900 K": [-393, -425, -243, -160]}, "third": {"300 K": [-447, -254, -94, -73], "600 K": [-579, -385, -221, -130], "900 K": [-152, -491, -324, -137]}}, "conductivity_over_relaxation_time_1e18_per_ohm_m_s": {"300 K": [0.04, 0.39, 3.5, 23], "600 K": [0.034, 0.34, 3.1, 23], "900 K": [0.042, 0.29, 2.7, 21]}, "conductivity_over_relaxation_time_by_axis_1e18_per_ohm_m_s": {"best conducting": {"300 K": [0.058, 0.57, 5.2, 28], "600 K": [0.049, 0.49, 4.5, 27], "900 K": [0.053, 0.4, 3.7, 24]}, "second": {"300 K": [0.044, 0.44, 3.8, 23], "600 K": [0.037, 0.37, 3.4, 22], "900 K": [0.041, 0.3, 2.8, 21]}, "third": {"300 K": [0.017, 0.17, 1.5, 20], "600 K": [0.016, 0.16, 1.5, 20], "900 K": [0.032, 0.17, 1.7, 19]}}, "undoped_seebeck_coefficient_microvolt_per_K": {"600 K": 295, "900 K": 226}, "undoped_seebeck_coefficient_with_scattering_by_density_of_states_microvolt_per_K": {"600 K": -53, "900 K": -54}, "undoped_seebeck_coefficient_by_axis_microvolt_per_K": {"best conducting": {"600 K": 583, "900 K": 445}, "second": {"600 K": 142, "900 K": 96}, "third": {"600 K": -163, "900 K": -47}}, "undoped_conductivity_over_relaxation_time_1e18_per_ohm_m_s": {"600 K": 0.00091, "900 K": 0.035}, "undoped_conductivity_over_relaxation_time_by_axis_1e18_per_ohm_m_s": {"best conducting": {"600 K": 0.0013, "900 K": 0.048}, "second": {"600 K": 0.00082, "900 K": 0.033}, "third": {"600 K": 0.00057, "900 K": 0.023}}, "undoped_carriers_of_each_sign_per_cm3": {"600 K": 9900000000000000.0, "900 K": 4.4e+17}, "fermi_level_above_the_conduction_band_bottom_eV": {"300 K": [-0.07, 0.0, 0.1, 0.33], "600 K": [-0.2, -0.08, 0.07, 0.31], "900 K": [-0.35, -0.18, 0.01, 0.27]}, "conductivity_mass_in_electron_masses": {"300 K": [0.71, 0.72, 0.8, 1.2], "600 K": [0.82, 0.83, 0.9, 1.2], "900 K": [0.97, 0.97, 1.0, 1.3]}, "seebeck_mass_in_electron_masses": {"300 K": [0.69, 0.69, 0.73, 1.6], "600 K": [0.79, 0.8, 0.88, 1.7], "900 K": [1.0, 1.0, 1.1, 1.8]}, "highest_power_factor_over_relaxation_time_1e10_W_per_m_K2_s": {"300 K": 5.6, "600 K": 21, "900 K": 40}, "doping_at_that_power_factor_per_cm3": {"300 K": 1e+21, "600 K": 1e+21, "900 K": 1e+21}, "seebeck_coefficient_at_that_power_factor_microvolt_per_K": {"300 K": -49, "600 K": -96, "900 K": -136}, "with_a_coefficient_of_at_least_100_microvolt_per_K": {"highest_power_factor_over_relaxation_time_1e10_W_per_m_K2_s": {"300 K": 3.3, "600 K": 19}, "doping_at_that_power_factor_per_cm3": {"300 K": 5e+19, "600 K": 8e+20}, "seebeck_coefficient_at_that_power_factor_microvolt_per_K": {"300 K": -139, "600 K": -101}}, "gap_of_these_bands_eV": 0.9}, "structure": {"cell": {"a": 4.274, "b": 4.384, "c": 10.332, "alpha": 89.4, "beta": 89.12, "gamma": 62.41}, "sites": [["Te", "1a", 0, 0, 0], ["Te", "1a", 0.0013, 1.0016, 0.524], ["Te", "1a", 0.7335, 0.7283, 0.3352], ["S", "1a", 0.5356, 0.1928, 0.1678], ["S", "1a", 0.5262, 0.2045, 0.6948], ["S", "1a", 0.725, 0.8136, 0.8319]], "relaxed_in": "r²SCAN+rVV10", "starting_structure": "a guess, made by putting other elements into another crystal's structure, and relaxing or resizing it with learned potentials"}, "ground_state": {"method": "r²SCAN+rVV10", "program": "dft", "energy_above_hull_meV_per_atom": 38, "magnetic_order": "none"}, "notes_on_the_results": {"notes": ["The undoped crystal's own electrons and holes change the coefficient by 10 μV/K or more up to 10¹⁸ per cm³ at 900 K, and the second set's often at heavier doping and lower temperature too. Those values hang on the gap, and on giving electrons and holes the same relaxation time. r²SCAN usually makes a gap too narrow. HSE06 gives these bands a gap of 1.33 eV.", "The bands have a gap of 0.90 eV, against a gap of 1.04 eV without spin–orbit coupling.", "Within 0.3 eV of their bottom, the conduction bands have minima at a point near k = (0.02, 0.02, −0.11) (2 valleys, in one spin–orbit branch), at a point near k = (0.33, −0.32, 0) (2 valleys, in one spin–orbit branch, 0.17 eV higher) and at a point near k = (0.34, −0.32, 0) (2 valleys, in one spin–orbit branch, 0.21 eV higher). Here k is in the reciprocal axes of the conventional cell. Valleys with a barrier of under 15 meV between them count as one. Where the coupling parts the spins, a valley that is named for a point may lie beside it. Where two bands cross, the interpolation can make the crossing look like a valley.", "The sums count the calculated bands' states within 1.2 eV of the band edges, with BoltzTraP2's limit on the Fermi function's argument (fd._FD_XMAX) set to 60. For the second set, our script finds the mean squared velocity at each energy in bins of 0.005 meV, on up to eight randomly shifted k-meshes.", "BoltzTraP2 interpolated the bands from 4,804 k-points that symmetry leaves distinct, and misses further points near the edges by about 1 meV. The crystal's lattice planes lie up to 10.3 Å apart, so each k-point near a band edge was put on a line of 16 across the zone, at right angles to those planes. As a check, the sums were repeated with lines of half as many, and with a Fourier series that is smoother from one line to the next, each time with other random shifts. That changes the given tables of Seebeck coefficients and conductivities by 3% or less, with a coefficient's size taken as at least 86 μV/K and at most 500.", "The undoped values hang on the gap, and the coefficient above all on the assumption that electrons and holes have the same relaxation time. At 600 and 900 K the two sets disagree even in its sign, so the bands alone don't settle it. At 600 K they hold only for a perfect crystal, since a real one's defects can outnumber so few carriers. At 300 K so few carriers cross the gap that they aren't given.", "The highest power factor is sought among the dopings of 10¹⁷ to 10²¹ per cm³ that give the coefficient the carriers' own sign, and leave the Fermi level within 0.5 eV of the gap. At 300, 600 and 900 K it is still rising at one of those limits. At 300 and 600 K its coefficient is under 100 μV/K in size, so the carriers' own conduction of heat would leave a poor thermoelectric."]}, "run_times": {"this_property": ["r²SCAN single point, 2 runs (6 atoms): 5 s (50 k-points) and 14 s (252 k-points) on 4 vCPUs (AMD EPYC).", "r²SCAN single point with band energies, 5 runs (6 atoms, 50 k-points): from 7 s (bands at 15 k-points) to 16 s (bands at 171 k-points) on 4 vCPUs (AMD EPYC), summing to 46 s.", "r²SCAN+SOC single point with band energies, 3 runs (6 atoms, 50 k-points): from 21 s (bands at 127 k-points) to 41 s (bands at 270 k-points) on 16 vCPUs (AMD EPYC), summing to 1.7 min.", "r²SCAN+SOC single point with band energies, 17 runs (6 atoms, 50 k-points): from 2.1 min to 14 min (both of those: bands at 244 k-points) on 4 vCPUs (Intel Xeon), summing to 99 min.", "BoltzTraP2, band interpolation and Boltzmann transport, 2 runs (6 atoms, 16 bands, 4,804 irreducible k-points): 3.6 to 4.2 min each on 16 vCPUs (AMD EPYC).", "BoltzTraP2, band interpolation and Boltzmann transport (6 atoms, 16 bands, 2,404 irreducible k-points): 64 s on 4 vCPUs (AMD EPYC).", "BoltzTraP2, band interpolation and search for valleys (6 atoms, 16 bands, 661 irreducible k-points): 9 s on 4 vCPUs (AMD EPYC).", "Together these used 9.3 vCPU-hours."]}}